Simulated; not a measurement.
{"formula": "Fe3Ta2Se8", "space_group": "Pbam", "property": "magnetic ground state among collinear orders", "method": {"name": "r²SCAN", "program": "dft", "known_error": "On metals of V to Ni other than oxides and halides in our tests, it told rightly whether a magnet has a net moment or is an antiferromagnet in 82 of 96, made strong magnets' net moments 14% too large on average, and gave moments to 13 of 22 that have no magnetic order. Its competing phases and elements may have used any of our builds. Put on one zero, their energies agreed within 0.13 meV per atom in nine of ten, but about one magnetic run in fifty ended in another state."}, "notes": ["The moments are spins alone, and a site's is that within a sphere whose radius is about 0.4 of its atom's shortest bond.", "A label such as Fe1 counts that element's sites, in the structure's order.", "The values with spin–orbit coupling rest on a further run, with no atom moved and the spins started along c. All the others leave it out.", "Moments that are too large can reverse the polarisation's sign, as they do in iron.", "In our tests r²SCAN made most magnetic metals' net moments too large, a few by over half. A weak moment can be several times too large, and even a large one may not be real.", "Without a U, r²SCAN can turn an insulating sulfide or selenide with moments into a metal, as r²SCAN did GaV₄S₈ in our tests, though most such metals had no gap in HSE06 either."], "caution": "Some of these results are doubtful; see the notes after them.", "values": {"magnetic_order": "ferromagnetic", "kind_of_order_is_decided_in_this_method": true, "net_moment_μB_per_formula_unit": 6.2, "magnetisation_T": 0.25, "site_moments_μB": {"Fe1": 2.32, "Fe2": 2.4, "Ta": -0.2, "Se3": -0.04, "Se4": -0.04}, "spin_polarisation_at_fermi_level_percent": -20, "with_spin_orbit": {"sizes_of_spin_moments_μB": {"Fe": 2.38, "Ta": 0.2}, "net_spin_moment_μB_per_formula_unit": 6.22}, "without_it_on_the_same_k_points": {"sizes_of_spin_moments_μB": {"Fe": 2.38, "Ta": 0.2}, "net_spin_moment_μB_per_formula_unit": 6.22}, "list_of_orders": [{"order": "parallel spins", "energy_meV_per_magnetic_atom": 0}, {"order": "spins opposed in none of the Fe1–Fe1 pairs at 3.44 Å, all of the Fe1–Fe2 pairs at 4.50 Å and none at 5.17 Å", "energy_meV_per_magnetic_atom": 14.7}, {"order": "spins opposed in half of the Fe1–Fe1 pairs at 3.44 Å, none of the Fe1–Fe2 pairs at 4.50 Å and none at 5.17 Å", "energy_meV_per_magnetic_atom": 27}, {"order": "spins opposed in all of the Fe1–Fe1 pairs at 3.44 Å, none of the Fe1–Fe2 pairs at 4.50 Å and none at 5.17 Å", "energy_meV_per_magnetic_atom": 41}]}, "structure": {"cell": {"a": 10.949, "b": 15.223, "c": 3.44}, "sites": [["Fe", "2a", 0, 0, 0], ["Fe", "4g", 0.1448, 0.2766, 0], ["Ta", "4h", 0.1965, 0.8738, 0.5], ["Se", "4g", 0.0203, 0.8441, 0], ["Se", "4g", 0.217, 1.0013, 0], ["Se", "4h", 0.068, 0.3725, 0.5], ["Se", "4h", 0.2328, 0.7083, 0.5]], "relaxed_in": "r²SCAN", "starting_structure": "a guess, made by putting other elements into another crystal's structure, and relaxing or resizing it with learned potentials"}, "ground_state": {"method": "r²SCAN", "program": "dft", "energy_above_hull_meV_per_atom": 57}, "notes_on_the_results": {"notes": ["By their coarse meshes of k-points, the list's energies can be several meV off.", "The polarisation is averaged over about 0.1 eV, and is negative since it favours the minority spin.", "This is the lowest state found from 15 collinear starts. The list's distances and energies, per Fe, are from rougher runs with fewer k-points, on the structure relaxed from parallel spins. With the full k-points, and relaxed only where that promised a gain, the best other state lies 14.0 meV per Fe higher. The list leaves out further states, from +31 up.", "It isn't a half-metal: the majority spin has a gap of 0.59 eV, but the Fermi level lies 0.18 eV above it."]}}